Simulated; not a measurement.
{"series": "Competing phases: perovskite SrZrO₃ with 6 M for Sr in 8 formula units, with its cations in a quasi-random order, stress-free", "what_changes": "M", "about": "These values are gathered from the members' own records, and the series may have further members that aren't given here. A pair of members is compared in the methods that have both. The methods disagree on it if two put it in opposite orders, each by more than any stated margin, and it's otherwise too close to tell if one is within that margin. Signs are counted likewise. A percentage is null where the mean size is within the margin. Agreement between methods doesn't show that they're right.", "quantities": [{"quantity": "its energy over the compounds into which it could split, in meV per formula unit", "methods_and_checks": ["DFT in VASP at 0 K, in small ordered cells, from structures that the learned potential PET-MAD proposed. Each functional has its own relaxations, but for HSE06, which is on the r²SCAN+rVV10 structures. For such cells it has no check against measurements. A doped cell is one arrangement in one shape of cell, either of which can decide the sign of a change."], "members": [{"member": "Ba", "note": "As the cell repeats, its remaining Sr atoms form endless rows of sites under 4 Å apart.", "r²SCAN+rVV10": 47.5, "PBEsol": 39.2, "LDA": 43.3, "HSE06": 42.2}, {"member": "Ca", "note": "As the cell repeats, its remaining Sr atoms form endless rows of sites under 4 Å apart.", "r²SCAN+rVV10": 38.1, "PBEsol": 32.7, "LDA": 35.0, "HSE06": 34.7}], "agreement": {"margin": 1.5, "all methods": {"on_each_member's_sign": {"agree": 2, "disagree": 0}, "on_each_pair's_order": {"agree": 1, "disagree": 0}}, "PBEsol against r²SCAN+rVV10": {"on_each_member's_sign": {"agree": 2, "disagree": 0}, "on_each_pair's_order": {"agree": 1, "disagree": 0}, "mean_difference": -6.85, "mean_absolute_difference_as_percent_of_the_mean_size": 16.0, "mean_absolute_difference_in_changes_between_members_as_percent_of_their_mean_size": 30.9}, "LDA against r²SCAN+rVV10": {"on_each_member's_sign": {"agree": 2, "disagree": 0}, "on_each_pair's_order": {"agree": 1, "disagree": 0}, "mean_difference": -3.65, "mean_absolute_difference_as_percent_of_the_mean_size": 8.5, "mean_absolute_difference_in_changes_between_members_as_percent_of_their_mean_size": 11.7}, "HSE06 against r²SCAN+rVV10": {"on_each_member's_sign": {"agree": 2, "disagree": 0}, "on_each_pair's_order": {"agree": 1, "disagree": 0}, "mean_difference": -4.35, "mean_absolute_difference_as_percent_of_the_mean_size": 10.2, "mean_absolute_difference_in_changes_between_members_as_percent_of_their_mean_size": 20.2}}}]}